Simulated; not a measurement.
{"subject": "Segregation of Sn to the Σ9 (221)[1-10] symmetric tilt boundary of Au (fcc)", "series": ["Guests at the Σ9 (221)[1-10] symmetric tilt boundary of Au (fcc), in which the guest changes", "Sn at the grain boundaries of Au (fcc), in which the boundary changes", "Sn at the Σ9 (221)[1-10] symmetric tilt boundary of fcc metals, in which the host changes"], "method": "Plane-wave PAW r²SCAN, at a cutoff of 420 eV, with no spin–orbit coupling, zero-point energy or entropy. The periodic cell has 114 sites and one guest for every 0.77 nm² of the boundary, 8.7 Å from its images. Its size is fixed, and its second boundary, whose atoms are held, is 13.4 Å away. The learned potential PET-MAD proposed forms at the boundary from 21 starts. r²SCAN relaxed 6 of those forms, mostly the likeliest to be lowest. The perfect crystal, in a cell of 108 sites, was searched likewise. The starts had the guest both on sites and in holes, and an atom that it replaces goes to the perfect crystal. A guest beside a vacancy wasn't tried, and a large one may lie lower there. Relaxations ran to 0.015 eV/Å, looser than the program's default, on 5 k-points with a Gaussian smearing of 0.25 eV. Each energy is a single point on 28 k-points, at a smearing of 0.15 eV, with a search for lower electronic states, extrapolated to no smearing. In those the program solves a few k-points and interpolates to the rest, which isn't its default, and the search's trials take a coarser mesh. The other cells' meshes are about as dense. The other methods are such single points on r²SCAN's lowest structures, scaled to their own volume of Au: PBEsol (330 eV, lengths × 0.9893) and RPBE (330 eV, lengths × 1.0183). Neighbours are an element's atoms up to 1.25 times as far as its nearest. A segregation energy is a form's energy less that of the guest's lowest form in the perfect crystal, so a negative one means that the boundary binds it. Whether the guest would dissolve or precipitate isn't tested.", "known_errors": "In our tests on 14 cases in metals, twice the area moved the lowest segregation energy by 0.04 eV on average (6% of the mean size, and at most 0.20 eV), and the change in the work of separation by 0.05 eV on average (5% of the mean size, and at most 0.39 eV). Harder searches on other potentials found a form over 0.05 eV lower, in the bulk or at the boundary, in none of 40 random cases, and on the faces in 1 of 40.", "lab_check": "This sort missed its lab check, of segregation energies in metals. Differences between guests' enthalpies in one metal were off by 0.43 eV, or 139% of their measured size. The median of three of our higher-energy boundaries stood for a polycrystal. Ours is the lowest site's energy at 0 K, while a measurement is made hot, and averages over many sites.", "clean_boundary": {"method": "r²SCAN", "crystal": "fcc", "sigma": 9, "disorientation_deg": 38.94, "energy_J_m2": 0.301, "excess_volume_A": 0.35, "work_of_separation_J_m2": 1.64, "roomiest_hole_radius_A": 2.25, "roomiest_hole_radius_in_the_bulk_A": 2.06, "repeat_in_coincidence_cells": 1, "found_by": "A search of 3,316 trials on interatomic potentials, ranked by the learned PET-MAD, varied the grains' slide, the boundary's number of atoms and its repeat, at the crystal's composition. r²SCAN relaxed the lowest candidates, and this is the lowest of those that ended soundly, or the simplest that ties with it."}, "in_the_perfect_crystal": [{"form": "in place of Au", "r²SCAN": {"site_without_the_guest": {"neighbours": "12 Au at a mean 2.92 Å", "Voronoi_volume_A3": 17.5}, "guest_to_neighbours_A": {"Au": [2.94, 2.94, 2.94, 2.94, 2.94, 2.94, 2.94, 2.94, 2.94, 2.94, 2.94, 2.95]}, "guest_Voronoi_volume_A3": 18.0, "largest_move_of_the_host_A": 0.03, "guest_Bader_charge_e": 0.9}}], "at_the_boundary": [{"form": "in place of Au, 0.6 Å from the plane", "such_places_per_nm2": 7.84, "r²SCAN": {"site_without_the_guest": {"neighbours": "10 Au at a mean 2.86 Å", "Voronoi_volume_A3": 18.3}, "guest_to_neighbours_A": {"Au": [2.76, 2.86, 2.86, 2.86, 2.87, 2.91, 2.91, 2.92, 2.94, 2.94]}, "guest_Voronoi_volume_A3": 18.7, "largest_move_of_the_host_A": 0.09, "guest_Bader_charge_e": 0.92, "segregation_energy_eV": -0.35}}, {"form": "in place of Au, 1.3 Å from the plane (the roomiest site)", "such_places_per_nm2": 7.84, "r²SCAN": {"site_without_the_guest": {"neighbours": "10 Au at a mean 2.89 Å", "Voronoi_volume_A3": 19.1}, "guest_to_neighbours_A": {"Au": [2.72, 2.85, 2.86, 2.92, 2.93, 2.94, 2.98, 2.98, 3.01, 3.01]}, "guest_Voronoi_volume_A3": 19.6, "largest_move_of_the_host_A": 0.11, "guest_Bader_charge_e": 0.91, "segregation_energy_eV": -0.35}}, {"form": "in place of Au, 2.5 Å from the plane", "such_places_per_nm2": 7.84, "r²SCAN": {"site_without_the_guest": {"neighbours": "11 Au at a mean 2.91 Å", "Voronoi_volume_A3": 18.6}, "guest_to_neighbours_A": {"Au": [2.84, 2.84, 2.86, 2.87, 2.93, 2.93, 3.0, 3.01, 3.02, 3.03, 3.04]}, "guest_Voronoi_volume_A3": 19.2, "largest_move_of_the_host_A": 0.08, "guest_Bader_charge_e": 0.91, "segregation_energy_eV": -0.27}}, {"form": "in place of Au, 1.8 Å from the plane", "such_places_per_nm2": 7.84, "r²SCAN": {"site_without_the_guest": {"neighbours": "11 Au at a mean 2.91 Å", "Voronoi_volume_A3": 18.5}, "guest_to_neighbours_A": {"Au": [2.85, 2.85, 2.85, 2.86, 2.94, 2.94, 2.96, 2.97, 3.04, 3.06, 3.08]}, "guest_Voronoi_volume_A3": 19.0, "largest_move_of_the_host_A": 0.1, "guest_Bader_charge_e": 0.91, "segregation_energy_eV": -0.25}}, {"form": "in place of Au, 4.0 Å from the plane", "such_places_per_nm2": 7.84, "r²SCAN": {"site_without_the_guest": {"neighbours": "12 Au at a mean 2.93 Å", "Voronoi_volume_A3": 17.7}, "guest_to_neighbours_A": {"Au": [2.86, 2.91, 2.91, 2.93, 2.93, 2.94, 2.97, 2.97, 2.97, 2.98, 3.06, 3.07]}, "guest_Voronoi_volume_A3": 18.3, "largest_move_of_the_host_A": 0.11, "guest_Bader_charge_e": 0.91, "segregation_energy_eV": -0.11}}, {"form": "in place of Au, 3.3 Å from the plane (the tightest site)", "such_places_per_nm2": 7.84, "r²SCAN": {"site_without_the_guest": {"neighbours": "12 Au at a mean 2.92 Å", "Voronoi_volume_A3": 17.5}, "guest_to_neighbours_A": {"Au": [2.84, 2.9, 2.91, 2.93, 2.93, 2.95, 2.95, 2.96, 2.97, 2.97, 3.01, 3.01]}, "guest_Voronoi_volume_A3": 18.0, "largest_move_of_the_host_A": 0.13, "guest_Bader_charge_e": 0.91, "segregation_energy_eV": -0.05}}], "lowest_form": {"segregation_energy_eV": {"r²SCAN": -0.35, "PBEsol": -0.37, "RPBE": -0.25}, "agreement": "The methods agree on the sign. In r²SCAN, PBEsol and RPBE the boundary binds the guest. They span 0.12 eV, or 32% of the largest."}, "cohesion": {"method": "The cell is parted at the weakest cut that was found for the clean boundary (others may be as weak) by 13 Å of vacuum, with a dipole correction, and relaxed. The change in the work of separation is the guest's energy on the faces less that in its lowest form at the boundary (Rice and Wang's measure), so a positive one strengthens it and a negative one embrittles it. This is ideal brittle parting, with no plasticity, and it matters only as far as the guest gathers there. r²SCAN relaxed 3 of the potential's forms on the faces.", "lab_check": "This sort passed its lab check, of the sign of a guest's effect on cohesion in metals. Most of those measurements are loose, and the size of the change is unchecked.", "with_the_guest_in_its_lowest_form_on_or_just_under_either_face": {"form": "in place of Au, 0.2 Å beyond the outermost plane of a face", "r²SCAN": {"site_without_the_guest": {"neighbours": "7 Au at a mean 2.83 Å"}, "guest_to_neighbours_A": {"Au": [2.87, 2.87, 2.91, 2.92, 2.92, 2.96, 2.96]}, "largest_move_of_the_host_A": 0.13, "guest_Bader_charge_e": 0.73, "change_in_work_function_eV": -0.14, "segregation_energy_eV": -1.0}, "change_in_work_of_separation_eV_per_guest": {"r²SCAN": -0.66, "PBEsol": -0.64, "RPBE": -0.46}, "at_this_coverage": {"r²SCAN": {"J_m2": -0.14, "percent_of_the_clean_work": -8.4}}, "agreement": "The methods agree on the sign. In r²SCAN, PBEsol and RPBE it lowers the work of separation of the boundary. They span 0.20 eV, or 30% of the largest."}, "with_the_guest_left_where_that_cut_finds_it": "the same form"}, "structure": {"about": "The lowest form at the boundary, relaxed in r²SCAN, in Å, from the guest outwards. The boundary is normal to z.", "cell": [[8.749, 0.0, 0.0], [0.0, 8.749, 0.0], [0.0, 0.0, 26.813]], "atoms": "Sn 0.00 0.00 0.00; Au 0.00 2.00 1.90; Au 1.45 -2.37 -0.66; Au -1.45 1.57 -1.90; Au -1.46 -2.37 -0.67; Au 1.45 1.57 -1.91; Au -1.47 -0.45 2.47; Au 1.48 -0.45 2.47; Au 0.00 -0.91 -2.77; Au 2.94 -0.01 0.00; Au -2.94 -0.01 0.00; Au -2.92 2.01 1.88; Au 2.93 2.01 1.88; Au -2.92 -0.88 -2.73; Au 2.92 -0.88 -2.73; Au 0.00 3.93 -1.22; Au 0.00 -2.80 3.13; Au 0.01 1.03 4.62; Au -1.45 4.37 1.22; Au 1.46 -4.37 1.22; Au -1.45 0.57 -4.74; Au -1.46 -3.37 -3.38; Au 1.47 -3.37 -3.38; Au 1.47 0.56 -4.74; Au 0.01 2.97 -4.03; Au 4.37 1.57 -1.91; Au -2.92 3.91 -1.21; Au 2.91 3.91 -1.21; Au 4.37 -2.39 -0.69; Au -4.37 -0.46 2.45; Au -2.91 -2.81 3.12; Au 2.92 -2.81 3.12; Au -1.45 3.50 3.94; Au 1.47 3.50 3.94; Au -2.91 1.04 4.60; Au 2.93 1.04 4.60; Au -1.45 -1.40 5.23; Au 1.47 -1.39 5.24; Au -2.91 2.97 -4.01; Au 0.01 -1.91 -5.46; Au 2.92 2.97 -4.01; Au -4.37 -4.36 1.22; Au -2.91 -1.89 -5.43; Au 2.93 -1.89 -5.43; Au -4.37 0.57 -4.74; Au -4.37 -3.36 -3.38; Au -4.37 3.51 3.94; Au -4.36 -1.39 5.23; Au 0.01 -3.81 5.95; Au 0.01 1.99 -6.79; Au -1.44 2.49 6.65; Au 1.48 2.49 6.65; Au 0.01 0.06 7.33; Au -1.44 -0.47 -7.48; Au -1.45 -4.33 -6.11; Au 1.47 -4.33 -6.11; Au -2.90 -3.80 5.95; Au 1.48 -0.47 -7.48; Au -2.90 1.99 -6.78; Au 2.93 -3.80 5.95; Au 2.93 1.99 -6.78; Au -2.90 0.06 7.32; Au 2.93 0.06 7.32; Au -4.36 2.49 6.64; Au -1.44 -2.38 8.00; Au 1.47 -2.38 7.99; Au -4.36 -4.32 -6.11; Au -4.36 -0.47 -7.47; Au 0.02 -2.88 -8.21; Au -2.90 -2.87 -8.20; Au 2.94 -2.88 -8.20; Au -4.36 -2.38 7.99; Au 0.02 3.91 8.69; Au 0.02 0.98 -9.48; Au -1.44 3.45 -8.83; Au 1.48 3.45 -8.83; Au -1.44 1.50 9.42; Au 1.48 1.50 9.42; Au -2.90 3.91 8.69; Au -2.89 0.98 -9.48; Au 2.94 3.91 8.69; Au 2.94 0.98 -9.48; Au 0.02 -0.92 10.05; Au -4.35 3.45 -8.83; Au -4.35 1.50 9.41; Au -2.90 -0.92 10.04; Au 2.94 -0.92 10.04; Au -1.43 -1.47 -10.30; Au 1.49 -1.47 -10.30; Au -4.35 -1.47 -10.30; Au -1.44 -3.39 10.70; Au 1.48 -3.39 10.70; Au 0.03 -3.82 -10.98; Au 0.03 2.91 11.52; Au -1.43 2.48 -11.53; Au 1.49 2.48 -11.53; Au -2.89 -3.82 -10.98; Au 2.95 -3.82 -10.98; Au -4.35 -3.39 10.70; Au 0.03 0.11 -12.18; Au -2.89 2.91 11.52; Au 2.95 2.91 11.51; Au -1.43 0.56 12.20; Au 1.49 0.56 12.20; Au -2.89 0.11 -12.18; Au 2.95 0.11 -12.18; Au -4.35 2.48 -11.53; Au 0.03 -1.89 12.75; Au -4.35 0.56 12.20; Au -2.89 -1.89 12.75; Au 2.95 -1.89 12.75; Au -1.43 -4.27 13.40; Au 1.49 -4.27 13.40; Au -4.35 -4.27 13.40"}, "run_times": ["relaxations with the learned potential PET-MAD, which propose the guest's sites, 3 runs (108 to 114 atoms): 89 to 116 s each on 16 vCPUs (AMD EPYC, Intel Xeon).", "r²SCAN relaxation, 12 runs (108 to 114 atoms): 86 to 249 s each on 8 vCPUs (AMD EPYC).", "r²SCAN single point, with a search for lower electronic states, in the DFT code, 5 runs (108 to 115 atoms): 35 to 48 s each on one H200.", "PBEsol stresses of the perfect crystal, for its lattice, in the DFT code (1 atoms): 5 s on 16 vCPUs (AMD EPYC).", "PBEsol single point, with a search for lower electronic states, in the DFT code, 6 runs (108 to 114 atoms): 18 to 26 s each on one H200.", "RPBE stresses of the perfect crystal, for its lattice, in the DFT code (1 atoms): 8 s on 16 vCPUs (AMD EPYC).", "RPBE single point, with a search for lower electronic states, in the DFT code, 4 runs (108 to 114 atoms): 15 to 23 s each on one H200.", "RPBE single point, with a search for lower electronic states, in the DFT code, 2 runs (108 to 114 atoms): 17 to 27 s each on one H100.", "r²SCAN single point, with a search for lower electronic states, in the DFT code, 7 runs (114 atoms): 380 to 535 s each on 16 vCPUs (AMD EPYC).", "r²SCAN relaxation, 4 runs (114 to 115 atoms): 11 to 15 s each on one H200.", "r²SCAN relaxation (114 atoms): 14 s on one H100."]}